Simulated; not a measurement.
{"material": "Pnma SrCO₃(101) on I-42m Zr₃GeO₈(001)", "family": "junctions of semiconductors and insulators", "design": {"substrate": "Zr3GeO8", "film": "SrCO3", "fit": 1}, "method": "One abrupt interface between two stoichiometric slabs in vacuum, at 0 K, with the film strained to the substrate. Indices are on the axes of each space group's standard setting. Each crystal was relaxed beforehand in r²SCAN+rVV10 in VASP. The learned potential PET-MAD ranked its faces and endings, and with D3 chose the arrangement, and but for magnetic metals and some other magnets set the film's thinning and inner displacements and each slab's far face, which DFT holds as they are. r²SCAN+rVV10 in our DFT code (PAW, 480 eV, dipole correction) relaxed up to 6 Å on each side of the interface, and the same atoms of each slab alone, for up to three pairs of endings. The values are those of the pair with the highest work of separation less the cost of its two cuts, which is the potential's less what the bare slabs gain in DFT. Band edges are those of the unstrained bulk crystals in HSE06, plus any spin–orbit shift from r²SCAN in VASP, lined up by the atoms' potentials in each slab's middle, and followed to the interface along any field there.", "check_against_measurements": {"summary": "The valence offsets were compared with published measurements on 103 pairs, whatever face was measured, and the conduction offsets on 40, many of them derived from measured gaps. They were 0.91 and 0.93 eV off (root mean square). Half of the valence offsets were within 0.38 eV, but 19 missed by over 1 eV, and the worst by 3.9 eV. Sorted afterwards, those with a face that is said to be made neutral by a partly filled plane, or with a warning of a field, did no better than predicting no change, and those with a gap of over 6 eV were about 1.2 eV off. The work and the dipole are unchecked. About a fifth of the library was added after this comparison: most of its magnets, ordered alloys and semimetals, every crystal of over 24 atoms, and those with Pr, Nd or a noble gas.", "properties": {"valence offset": {"bar": "missed, with a mean error in a change of 0.92 eV, against a bar of 0.35 and 1.76 for predicting no change", "least_change_taken_as_resolved": "0.95 eV"}, "conduction offset": {"bar": "missed, with a mean error in a change of 0.70 eV, against a bar of 0.35 and 1.42 for predicting no change", "least_change_taken_as_resolved": "0.95 eV"}}}, "known_limit": "Our DFT code often warns that a k-mesh, which is shifted off Γ, lacks the crystal's symmetry. For 107 bulk crystals with that warning, the HSE06 gaps were within 0.1 eV of VASP's. Its effect on the slabs is untested.", "warnings": ["Nothing tests how far the two crystals would react in time, or whether this interface could be grown. Other faces, endings or oxygen contents can give very different values."], "substrate": {"formula": "Zr3GeO8", "space_group": "I-42m", "lattice_lengths_A": [5.009, 5.009, 10.454], "face": "(001)", "cells_in_the_ending": 1, "outer_planes_before_relaxing": "O₂, Zr₂ at 1.0 Å, O₂ at 1.9 Å, O₂ at 2.6 Å", "on_the_relaxed_bare_face": "each element's outermost atom lies at a depth of 0.0 Å for O, 0.9 Å for Zr and 3.6 Å for Ge", "hse06_gap_eV": 5.72, "r2scan_rvv10_gap_without_spin_orbit_coupling_eV": 4.58, "spin_orbit_coupling_included": true, "bare_ionisation_energy_eV": 8.82, "bare_electron_affinity_eV": 3.11}, "film": {"formula": "SrCO3", "space_group": "Pnma", "lattice_lengths_A": [5.914, 5.107, 8.407], "face": "(101)", "cells_in_the_ending": 1, "outer_planes_before_relaxing": "O₂, SrC at 0.3 Å, SrO₃ at 1.0 Å, C at 1.2 Å", "on_the_relaxed_bare_face": "each element's outermost atom lies at a depth of 0.0 Å for O, 0.3 Å for C and 0.5 Å for Sr", "note": "The lattice lengths are the unstrained crystal's, and the bare levels the strained film's.", "hse06_gap_eV": 6.4, "r2scan_rvv10_gap_without_spin_orbit_coupling_eV": 5.05, "spin_orbit_coupling_included": true, "bare_ionisation_energy_eV": 6.86, "bare_electron_affinity_eV": 0.46}, "fit": "1 cell of SrCO₃(101) on 2 of Zr₃GeO₈(001), with [010] along [100], in 50.2 Å² and 176 atoms; the film is strained by −1.9% and −2.5% in the plane and +3.6% along its normal", "values": {"valence_offset_eV": 0.46, "conduction_offset_eV": 1.15, "work_of_separation_J_per_m2": 0.91, "shortest_distance_across_A": 2.4, "interface_dipole_eV": -1.5, "alignment": "staggered (type II), with the lower conduction edge in Zr₃GeO₈ and the higher valence edge in SrCO₃"}, "standard_errors": {}, "definitions": {"valence_offset_eV": "The film's valence edge less the substrate's.", "conduction_offset_eV": "The film's conduction edge less the substrate's.", "work_of_separation_J_per_m2": "The energy to part the interface into two relaxed slabs, with the film still strained.", "shortest_distance_across_A": "The shortest distance between an atom of the substrate and one of the film.", "interface_dipole_eV": "How far joining raises the film's levels against the substrate's, from where a common vacuum level puts them."}, "search": ["the learned potential PET-MAD, with D3's dispersion, relaxed 32 placings of 2 pairs of endings, and has a work of separation of 0.94 J/m² for this one", "Zr₃GeO₈ ends, before relaxing and in one cell of its face, in O₂, Zr₂ at 1.0 Å, O₂ at 1.9 Å, O₂ at 2.6 Å", "SrCO₃ ends, before relaxing and in one cell of its face, in O₂, SrC at 0.3 Å, SrO₃ at 1.0 Å, C at 1.2 Å"], "other_endings": ["in the same DFT with Zr₃GeO₈ ending in O₂, ZrGe at 0.9 Å, O₂ at 1.9 Å, O₂ at 2.6 Å, which ranks 0.05 J/m² behind: valence offset −0.19 eV, conduction offset +0.50 eV, dipole −1.98 eV and work of separation 0.86 J/m², with a bare ionisation energy of 8.66 eV for Zr₃GeO₈ and O–Zr nearest across (its joined cell's furthest atom, of O, moved 1.68 Å; less sure, for a rearranged joined cell)"], "bonding": "shortest distance across 2.40 Å (O–Zr, the film's atom first); contacts within 1.17 times their covalent radii and 0.7 Å of both atoms' shortest: O–Zr 8.0 per nm² at 2.40–2.67 Å, Sr–O 8.0 per nm² at 2.44–3.03 Å", "structure": {"cell_A": [[5.009, 0.0, 0.0], [0.0, 10.018, 0.0], [0.0, 0.0, 53.76]], "symbols": "O O Zr Ge O O O O Zr Zr O O O O Zr Ge O O O O Zr Zr O O O O Zr Ge O O O O Zr Zr O O O O Zr Ge O O O O Zr Zr O O O O Zr Ge O O O O Zr Zr O O O O Zr Ge O O O O Zr Zr O O O O Zr Ge O O O O Zr Zr O O O O Zr Ge O O O O Zr Zr O O O O Sr C O O O Sr C O O C Sr O O O C Sr O O O O Sr C O O O Sr C O O C Sr O O O C Sr O O O O Sr C O O O Sr C O O C Sr O O O C Sr O O O O Sr C O O O Sr C O O C Sr O O O C Sr O O", "substrate_atoms": 96, "positions_from_the_learned_potential_A": [[3.66, 3.67, 6.57], [1.33, 1.34, 6.57], [5.0, 0.0, 7.5], [2.5, 2.51, 7.27], [3.58, 1.42, 8.24], [1.42, 3.58, 8.24], [0.96, 0.97, 9.17], [4.04, 4.04, 9.17], [5.01, 2.51, 10.06], [2.5, 0.0, 10.06], [3.48, 1.53, 10.99], [1.53, 3.48, 10.99], [1.07, 1.07, 11.75], [3.94, 3.94, 11.75], [2.5, 2.5, 12.69], [0.0, 0.0, 12.69], [1.07, 3.94, 13.63], [3.94, 1.07, 13.63], [3.49, 3.49, 14.35], [1.52, 1.52, 14.35], [2.5, 0.0, 15.3], [0.0, 2.5, 15.3], [0.99, 4.02, 16.26], [4.02, 0.99, 16.26], [3.57, 3.57, 16.98], [1.44, 1.44, 16.98], [0.0, 0.0, 17.92], [2.5, 2.5, 17.92], [3.57, 1.44, 18.85], [1.44, 3.57, 18.85], [0.99, 0.99, 19.58], [4.02, 4.02, 19.58], [0.0, 2.5, 20.53], [2.5, 0.0, 20.53], [3.48, 1.54, 21.48], [1.51, 3.5, 21.5], [1.06, 1.1, 22.21], [3.93, 3.93, 22.26], [2.5, 2.51, 23.16], [0.01, 10.01, 23.12], [1.04, 3.94, 24.11], [3.92, 1.05, 24.04], [3.45, 3.48, 24.91], [1.5, 1.51, 24.87], [2.51, 9.96, 25.67], [4.99, 2.49, 25.76], [1.13, 3.77, 26.84], [3.84, 1.11, 26.71], [3.66, 8.68, 6.57], [1.33, 6.35, 6.57], [5.0, 5.01, 7.5], [2.5, 7.51, 7.27], [3.58, 6.43, 8.24], [1.42, 8.59, 8.24], [0.96, 5.97, 9.17], [4.04, 9.05, 9.17], [5.01, 7.52, 10.06], [2.5, 5.01, 10.06], [3.48, 6.54, 10.99], [1.53, 8.49, 10.99], [1.07, 6.08, 11.75], [3.94, 8.95, 11.75], [2.5, 7.51, 12.69], [0.0, 5.01, 12.69], [1.07, 8.95, 13.63], [3.94, 6.08, 13.63], [3.49, 8.5, 14.35], [1.52, 6.53, 14.35], [2.5, 5.01, 15.3], [0.0, 7.51, 15.3], [0.99, 9.03, 16.26], [4.02, 5.99, 16.26], [3.57, 8.58, 16.98], [1.44, 6.44, 16.98], [0.0, 5.01, 17.92], [2.5, 7.51, 17.92], [3.57, 6.44, 18.85], [1.44, 8.58, 18.85], [0.99, 5.99, 19.58], [4.02, 9.03, 19.58], [0.0, 7.51, 20.53], [2.5, 5.01, 20.53], [3.5, 6.52, 21.49], [1.54, 8.48, 21.45], [1.07, 6.08, 22.23], [3.96, 8.94, 22.2], [2.51, 7.5, 23.14], [5.01, 5.01, 23.16], [1.17, 8.99, 23.98], [3.95, 6.09, 24.08], [3.55, 8.46, 24.8], [1.5, 6.52, 24.85], [2.41, 4.99, 25.83], [4.94, 7.37, 25.81], [0.94, 9.07, 26.57], [4.08, 5.73, 26.71], [1.05, 0.98, 47.19], [3.81, 0.97, 47.19], [2.43, 8.89, 46.66], [4.93, 0.48, 46.84], [1.32, 6.64, 46.3], [3.54, 6.65, 46.3], [4.93, 9.41, 46.11], [2.43, 2.64, 45.97], [2.43, 6.1, 46.0], [4.94, 3.15, 45.3], [2.43, 4.99, 45.31], [4.94, 2.2, 44.44], [4.93, 5.55, 44.45], [2.43, 8.88, 44.2], [1.04, 1.7, 44.04], [3.83, 1.7, 44.03], [2.43, 7.79, 43.52], [4.93, 9.4, 43.51], [1.32, 7.26, 43.14], [3.54, 7.27, 43.14], [1.03, 4.28, 42.34], [3.82, 4.29, 42.34], [2.43, 2.16, 41.91], [4.93, 3.82, 41.89], [1.31, 9.83, 41.42], [3.55, 9.83, 41.43], [4.93, 2.88, 41.02], [2.43, 6.05, 41.08], [2.43, 9.37, 40.99], [4.93, 6.44, 40.38], [2.43, 8.48, 40.06], [4.93, 5.55, 39.44], [4.93, 8.87, 39.36], [2.43, 2.03, 39.41], [1.05, 5.09, 39.01], [3.81, 5.09, 39.0], [2.43, 1.08, 38.55], [4.93, 2.74, 38.52], [1.31, 0.63, 38.09], [3.55, 0.63, 38.1], [1.04, 7.59, 37.33], [3.81, 7.6, 37.33], [2.43, 5.48, 36.9], [4.93, 7.14, 36.88], [1.31, 3.13, 36.41], [3.55, 3.13, 36.42], [4.93, 6.2, 36.01], [2.43, 9.37, 36.07], [2.43, 2.67, 35.98], [4.93, 9.75, 35.37], [2.43, 1.78, 35.05], [4.93, 8.87, 34.43], [4.93, 2.16, 34.35], [2.43, 5.35, 34.39], [1.05, 8.4, 34.0], [3.81, 8.41, 33.99], [2.43, 4.37, 33.58], [4.97, 6.05, 33.44], [1.32, 3.86, 33.18], [3.55, 3.93, 33.11], [1.01, 0.9, 32.26], [3.8, 0.88, 32.34], [2.41, 8.74, 31.86], [4.9, 0.38, 31.91], [1.54, 6.3, 31.43], [3.73, 6.55, 31.15], [4.88, 9.34, 31.16], [2.44, 2.76, 31.13], [2.62, 5.97, 30.84], [0.05, 3.36, 30.4], [2.61, 5.1, 29.89], [5.01, 2.28, 29.68], [0.12, 5.41, 29.12], [1.91, 8.15, 29.14], [1.07, 1.75, 29.23], [3.87, 1.73, 29.49], [2.31, 7.65, 28.05], [4.86, 9.72, 28.65], [1.64, 6.67, 27.51], [3.38, 8.13, 27.47]], "relaxed_positions_A": [[3.66, 3.67, 6.57], [1.33, 1.34, 6.57], [5.0, 0.0, 7.5], [2.5, 2.51, 7.27], [3.58, 1.42, 8.24], [1.42, 3.58, 8.24], [0.96, 0.97, 9.17], [4.04, 4.04, 9.17], [5.01, 2.51, 10.06], [2.5, 0.0, 10.06], [3.48, 1.53, 10.99], [1.53, 3.48, 10.99], [1.07, 1.07, 11.75], [3.94, 3.94, 11.75], [2.5, 2.5, 12.69], [0.0, 0.0, 12.69], [1.07, 3.94, 13.63], [3.94, 1.07, 13.63], [3.49, 3.49, 14.35], [1.52, 1.52, 14.35], [2.5, 0.0, 15.3], [0.0, 2.5, 15.3], [0.99, 4.02, 16.26], [4.02, 0.99, 16.26], [3.57, 3.57, 16.98], [1.44, 1.44, 16.98], [0.0, 0.0, 17.92], [2.5, 2.5, 17.92], [3.57, 1.44, 18.85], [1.44, 3.57, 18.85], [0.99, 0.99, 19.58], [4.02, 4.02, 19.58], [0.0, 2.5, 20.53], [2.5, 0.0, 20.53], [3.48, 1.53, 21.48], [1.51, 3.5, 21.49], [1.07, 1.09, 22.21], [3.93, 3.93, 22.25], [2.5, 2.51, 23.17], [0.02, 10.01, 23.12], [1.04, 3.93, 24.11], [3.93, 1.05, 24.04], [3.45, 3.48, 24.92], [1.51, 1.51, 24.87], [2.52, 9.95, 25.67], [4.99, 2.49, 25.75], [1.12, 3.78, 26.83], [3.87, 1.09, 26.7], [3.66, 8.68, 6.57], [1.33, 6.35, 6.57], [5.0, 5.01, 7.5], [2.5, 7.51, 7.27], [3.58, 6.43, 8.24], [1.42, 8.59, 8.24], [0.96, 5.97, 9.17], [4.04, 9.05, 9.17], [5.01, 7.52, 10.06], [2.5, 5.01, 10.06], [3.48, 6.54, 10.99], [1.53, 8.49, 10.99], [1.07, 6.08, 11.75], [3.94, 8.95, 11.75], [2.5, 7.51, 12.69], [0.0, 5.01, 12.69], [1.07, 8.95, 13.63], [3.94, 6.08, 13.63], [3.49, 8.5, 14.35], [1.52, 6.53, 14.35], [2.5, 5.01, 15.3], [0.0, 7.51, 15.3], [0.99, 9.03, 16.26], [4.02, 5.99, 16.26], [3.57, 8.58, 16.98], [1.44, 6.44, 16.98], [0.0, 5.01, 17.92], [2.5, 7.51, 17.92], [3.57, 6.44, 18.85], [1.44, 8.58, 18.85], [0.99, 5.99, 19.58], [4.02, 9.03, 19.58], [0.0, 7.51, 20.53], [2.5, 5.01, 20.53], [3.5, 6.51, 21.48], [1.54, 8.48, 21.45], [1.07, 6.07, 22.23], [3.96, 8.94, 22.19], [2.51, 7.5, 23.14], [5.01, 5.01, 23.16], [1.17, 8.98, 23.98], [3.94, 6.08, 24.09], [3.57, 8.47, 24.78], [1.5, 6.52, 24.84], [2.41, 5.0, 25.83], [4.94, 7.37, 25.81], [0.94, 9.06, 26.57], [4.08, 5.74, 26.72], [1.04, 0.99, 47.18], [3.81, 0.99, 47.18], [2.42, 8.9, 46.65], [4.93, 0.49, 46.83], [1.31, 6.66, 46.29], [3.53, 6.66, 46.29], [4.93, 9.42, 46.11], [2.42, 2.65, 45.96], [2.42, 6.11, 45.99], [4.93, 3.17, 45.29], [2.43, 5.0, 45.3], [4.93, 2.21, 44.43], [4.93, 5.56, 44.44], [2.42, 8.89, 44.2], [1.03, 1.71, 44.03], [3.82, 1.72, 44.02], [2.42, 7.8, 43.51], [4.93, 9.41, 43.5], [1.31, 7.28, 43.13], [3.53, 7.28, 43.13], [1.03, 4.3, 42.33], [3.81, 4.3, 42.33], [2.42, 2.17, 41.91], [4.92, 3.84, 41.88], [1.3, 9.85, 41.41], [3.54, 9.84, 41.42], [4.92, 2.89, 41.01], [2.42, 6.07, 41.07], [2.42, 9.39, 40.98], [4.93, 6.45, 40.37], [2.42, 8.5, 40.05], [4.93, 5.56, 39.43], [4.92, 8.88, 39.35], [2.42, 2.04, 39.4], [1.04, 5.1, 39.0], [3.81, 5.11, 39.0], [2.42, 1.1, 38.54], [4.92, 2.76, 38.51], [1.3, 0.64, 38.08], [3.54, 0.64, 38.09], [1.03, 7.6, 37.32], [3.81, 7.61, 37.32], [2.42, 5.49, 36.89], [4.92, 7.15, 36.87], [1.3, 3.15, 36.4], [3.54, 3.14, 36.41], [4.92, 6.21, 36.0], [2.42, 9.38, 36.06], [2.42, 2.68, 35.97], [4.93, 9.77, 35.36], [2.42, 1.8, 35.04], [4.93, 8.88, 34.42], [4.92, 2.18, 34.34], [2.42, 5.36, 34.39], [1.04, 8.42, 33.99], [3.81, 8.42, 33.98], [2.42, 4.38, 33.57], [4.96, 6.06, 33.45], [1.31, 3.88, 33.17], [3.54, 3.94, 33.11], [1.01, 0.91, 32.25], [3.79, 0.89, 32.33], [2.4, 8.76, 31.87], [4.89, 0.4, 31.9], [1.51, 6.31, 31.42], [3.72, 6.56, 31.16], [4.88, 9.36, 31.15], [2.44, 2.76, 31.12], [2.61, 5.99, 30.84], [0.03, 3.36, 30.4], [2.6, 5.11, 29.89], [4.99, 2.29, 29.67], [0.12, 5.44, 29.16], [1.93, 8.16, 29.14], [1.07, 1.76, 29.23], [3.86, 1.74, 29.45], [2.31, 7.66, 28.03], [4.87, 9.71, 28.66], [1.63, 6.68, 27.5], [3.37, 8.15, 27.45]], "largest_force_eV_per_A": 0.036}, "run_times": ["structure search with the learned potential PET-MAD and D3 (176 atoms): 528 s on 16 vCPUs (Intel Xeon).", "r²SCAN+rVV10 potentials and edges of a bulk crystal in our DFT code, 2 runs (12 to 20 atoms): 7 to 9 s each on 16 vCPUs (AMD EPYC, Intel Xeon).", "HSE06 band edges of a bulk crystal in our DFT code, 2 runs (12 to 20 atoms): 9 to 13 s each on 16 vCPUs (AMD EPYC).", "r²SCAN+rVV10 relaxation of a slab in our DFT code, 5 runs (80 to 176 atoms): 55 to 730 s each on 16 vCPUs (AMD EPYC, Intel Xeon).", "r²SCAN+rVV10 single point of a slab in our DFT code, 5 runs (80 to 176 atoms): 21 to 278 s each on 16 vCPUs (AMD EPYC, Intel Xeon)."]}